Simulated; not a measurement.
{"material": "P6₃/mmc Zn(0001) on I4/mmm Rb₂HgO₂(001)", "family": "metals on semiconductors and insulators", "design": {"substrate": "Rb2HgO2", "film": "Zn", "fit": 1}, "method": "One abrupt interface between two stoichiometric slabs in vacuum, at 0 K, with the film strained to the substrate. Indices are on the axes of each space group's standard setting. Each crystal was relaxed beforehand in r²SCAN+rVV10 in VASP. The learned potential PET-MAD ranked its faces and endings, and with D3 chose the arrangement, and but for magnetic metals and some other magnets set the film's thinning and inner displacements and each slab's far face, which DFT holds as they are. r²SCAN+rVV10 in our DFT code (PAW, 480 eV, dipole correction) relaxed up to 6 Å on each side of the interface, and the same atoms of each slab alone, for up to three pairs of endings. The values are those of the pair with the highest work of separation less the cost of its two cuts, which is the potential's less what the bare slabs gain in DFT. Band edges are those of the unstrained bulk crystals in HSE06, plus any spin–orbit shift from r²SCAN in VASP, lined up by the atoms' potentials in each slab's middle, and followed to the interface along any field there.", "check_against_measurements": {"summary": "The barriers were compared with published measurements on 249 pairs, whatever face was measured and with a pair's two barriers related by its measured gap, and were 0.45 eV off for electrons and 0.53 for holes (root mean square), with the largest misses on wide gaps. Their differences between two substrates under one metal beat predicting none, though for electrons only narrowly without the gaps of over 5 eV, but those between two metals on one substrate didn't: they were 0.44 eV off against 0.38, though 70% of those measured at 0.2 eV or more had the right sign. The works were compared with those of 62 pairs, mostly from liquid drops on ceramics or glass and then raised by 28% (the median by which the solid metals' calculated surface energies exceed their liquids' measured surface tensions), and were 0.76 J/m² too high on average, most of all on nitrides, SiC and diamond, and their differences were worse than predicting none (1.04 against 0.54 J/m²). The dipole is unchecked. Where two metals' barriers were calculated to differ by 0.65 eV or more, the measured difference was typically a third of that, so a ranking of metals is the calculation's, and may not hold in real contacts. The 25 electron barriers that were calculated at 0.6 eV or less, with 1.5 eV or more for holes, were 0.5 eV too low on average. About a fifth of the library was added after this comparison: most of its magnets, ordered alloys and semimetals, every crystal of over 24 atoms, and those with Pr, Nd or a noble gas. Eleven electron barriers with those metals, seven of them Cr's, were then 0.77 eV off, or 0.43 without Cr on BN, which was 2.2 eV too low. Three more were stopped unfinished.", "properties": {"electron barrier": {"bar": "missed, with an error in a change of substrate of 0.63 eV, against a bar of 0.40 and 1.31 for predicting no change", "least_change_taken_as_resolved": "0.65 eV"}, "hole barrier": {"bar": "missed, with an error in a change of substrate of 0.80 eV, against a bar of 0.40 and 1.71 for predicting no change", "least_change_taken_as_resolved": "0.8 eV"}}, "failed": {"a barrier's change between two metals on one substrate": "an error of 0.44 eV, against a bar of 0.40 and 0.38 for predicting no change", "work of separation": "an error in a change of 1.04 J/m², against a bar of 0.45 and 0.54 for predicting no change"}}, "warnings": ["Nothing tests how far the two crystals would react in time, or whether this interface could be grown. Other faces, endings or oxygen contents can give very different values."], "caution": "Some of these results are doubtful; see the notes after them.", "substrate": {"formula": "Rb2HgO2", "space_group": "I4/mmm", "lattice_lengths_A": [4.087, 4.087, 14.263], "face": "(001)", "cells_in_the_ending": 1, "outer_planes_before_relaxing": "Rb, O at 0.4 Å, Hg at 2.4 Å", "on_the_relaxed_bare_face": "each element's outermost atom lies at a depth of 0.0 Å for Rb, 0.4 Å for O and 2.4 Å for Hg", "hse06_gap_eV": 3.39, "r2scan_rvv10_gap_without_spin_orbit_coupling_eV": 2.46, "spin_orbit_coupling_included": true, "bare_ionisation_energy_eV": 3.67, "bare_electron_affinity_eV": 0.28}, "film": {"formula": "Zn", "space_group": "P6_3/mmc", "lattice_lengths_A": [2.628, 2.628, 4.727], "face": "(0001)", "cells_in_the_ending": 1, "outer_planes_before_relaxing": "Zn, Zn at 2.4 Å", "note": "The lattice lengths are the unstrained crystal's, and the bare levels the strained film's.", "bare_work_function_eV": 4.15}, "fit": "17 cells of Zn(0001) on 6 of Rb₂HgO₂(001), with [7-5-20] along [2-10], in 100.2 Å² and 175 atoms; the film is strained by +2.4% and −3.7% in the plane and +1.8% along its normal", "values": {"electron_barrier_eV": 2.62, "hole_barrier_eV": 0.78, "work_of_separation_J_per_m2": 0.28, "shortest_distance_across_A": 3.49, "interface_dipole_eV": 1.26}, "standard_errors": {}, "definitions": {"electron_barrier_eV": "The substrate's conduction edge less the Fermi level.", "hole_barrier_eV": "The Fermi level less the substrate's valence edge.", "work_of_separation_J_per_m2": "The energy to part the interface into two relaxed slabs, with the film still strained.", "shortest_distance_across_A": "The shortest distance between an atom of the substrate and one of the film.", "interface_dipole_eV": "How far joining raises the film's levels against the substrate's, from where a common vacuum level puts them."}, "search": ["the learned potential PET-MAD, with D3's dispersion, relaxed 32 placings, and has a work of separation of 0.40 J/m² for this one", "Rb₂HgO₂ ends, before relaxing and in one cell of its face, in Rb, O at 0.4 Å, Hg at 2.4 Å", "Zn ends, before relaxing and in one cell of its face, in Zn, Zn at 2.4 Å"], "other_endings": [], "bonding": "shortest distance across 3.49 Å (Zn–Rb, the film's atom first); contacts within 1.17 times their covalent radii and 0.7 Å of both atoms' shortest: Zn–Rb 15.0 per nm² at 3.49–3.99 Å", "structure": {"cell_A": [[4.087, 8.174, 0.0], [-8.174, 8.174, 0.0], [0.0, 0.0, 46.08]], "symbols": "Rb O Hg O Rb Rb O Hg O Rb Rb O Hg O Rb Rb O Hg O Rb Rb O Hg O Rb Rb O Hg O Rb Rb O Hg O Rb Rb O Hg O Rb Rb O Hg O Rb Rb O Hg O Rb Rb O Hg O Rb Rb O Hg O Rb Rb O Hg O Rb Rb O Hg O Rb Rb O Hg O Rb Rb O Hg O Rb Rb O Hg O Rb Rb O Hg O Rb Zn Zn Zn Zn Zn Zn Zn Zn Zn Zn Zn Zn Zn Zn Zn Zn Zn Zn Zn Zn Zn Zn Zn Zn Zn Zn Zn Zn Zn Zn Zn Zn Zn Zn Zn Zn Zn Zn Zn Zn Zn Zn Zn Zn Zn Zn Zn Zn Zn Zn Zn Zn Zn Zn Zn Zn Zn Zn Zn Zn Zn Zn Zn Zn Zn Zn Zn Zn Zn Zn Zn Zn Zn Zn Zn Zn Zn Zn Zn Zn Zn Zn Zn Zn Zn", "substrate_atoms": 90, "positions_from_the_learned_potential_A": [[-2.04, 6.14, 7.07], [-4.08, 4.1, 7.57], [-4.08, 4.09, 9.54], [-0.0, 8.17, 11.5], [-2.04, 6.13, 11.91], [-4.09, 4.09, 14.27], [-2.04, 6.13, 14.67], [-2.04, 6.13, 16.65], [-2.04, 6.13, 18.64], [-4.09, 4.09, 19.04], [-2.04, 6.13, 21.4], [-4.08, 4.09, 21.78], [-0.0, 12.26, 23.75], [0.0, 8.17, 25.71], [-2.05, 6.13, 26.22], [-2.04, 10.23, 7.07], [-4.08, 8.19, 7.57], [-4.08, 8.18, 9.54], [-0.0, 12.26, 11.5], [-2.04, 10.22, 11.91], [-4.09, 8.17, 14.27], [-2.04, 10.22, 14.67], [-2.04, 10.22, 16.65], [-2.04, 10.22, 18.64], [-4.09, 8.17, 19.04], [-2.04, 10.22, 21.4], [-4.08, 8.18, 21.78], [-4.09, 8.17, 23.75], [-0.01, 12.25, 25.7], [-2.04, 10.2, 26.24], [-6.12, 6.14, 7.07], [-4.08, 12.27, 7.57], [-4.08, 12.27, 9.54], [-4.09, 8.17, 11.5], [-6.13, 6.13, 11.91], [-4.09, 12.26, 14.27], [-6.13, 6.13, 14.67], [-6.13, 6.13, 16.65], [-2.04, 14.31, 18.64], [-4.09, 12.26, 19.04], [-6.13, 6.13, 21.4], [-4.09, 12.26, 21.78], [-4.09, 12.25, 23.75], [-4.09, 8.16, 25.71], [-2.05, 14.28, 26.22], [-6.12, 10.23, 7.07], [-8.17, 8.19, 7.57], [-8.17, 8.18, 9.54], [-4.09, 12.26, 11.5], [-6.13, 10.22, 11.91], [0.0, 0.0, 14.27], [-6.13, 10.22, 14.67], [-6.13, 10.22, 16.65], [-6.13, 10.22, 18.64], [0.0, 0.0, 19.04], [-6.13, 10.22, 21.4], [0.0, 0.0, 21.79], [4.08, 8.17, 23.77], [-4.09, 12.24, 25.7], [-6.13, 10.19, 26.24], [2.05, 6.14, 7.07], [0.01, 4.1, 7.57], [0.0, 4.09, 9.54], [4.09, 8.17, 11.5], [2.04, 6.13, 11.91], [0.0, 4.09, 14.27], [2.04, 6.13, 14.67], [2.04, 6.13, 16.65], [2.04, 6.13, 18.64], [0.0, 4.09, 19.04], [2.04, 6.13, 21.4], [0.0, 4.09, 21.8], [0.0, 4.09, 23.78], [4.08, 8.16, 25.72], [2.05, 6.12, 26.25], [-2.04, 2.05, 7.07], [0.01, 8.19, 7.57], [0.0, 8.18, 9.54], [-0.0, 4.09, 11.5], [2.04, 10.22, 11.91], [0.0, 8.17, 14.27], [-2.04, 2.04, 14.67], [2.04, 10.22, 16.65], [2.04, 10.22, 18.64], [0.0, 8.17, 19.04], [2.04, 10.22, 21.4], [0.0, 8.18, 21.79], [0.0, 8.17, 23.76], [0.0, 4.08, 25.74], [2.04, 10.22, 26.24], [-1.77, 9.11, 39.01], [-0.33, 9.55, 36.6], [-1.75, 9.08, 34.28], [-0.32, 9.56, 31.98], [-1.76, 9.09, 29.65], [-2.73, 11.52, 39.01], [-1.3, 11.96, 36.6], [-2.71, 11.49, 34.28], [-1.29, 11.96, 31.97], [-2.73, 11.52, 29.62], [-5.14, 5.27, 39.01], [-3.7, 5.71, 36.6], [-5.12, 5.24, 34.28], [-3.69, 5.72, 31.98], [-5.12, 5.24, 29.61], [-3.45, 7.19, 39.01], [-2.02, 7.63, 36.6], [-3.43, 7.16, 34.28], [-2.01, 7.63, 31.98], [-3.46, 7.18, 29.56], [-3.69, 13.92, 39.01], [-2.26, 14.36, 36.6], [-3.67, 13.89, 34.28], [-2.25, 14.37, 31.97], [-3.69, 13.91, 29.6], [-6.1, 7.67, 39.01], [-4.66, 8.11, 36.6], [-6.08, 7.64, 34.28], [-4.65, 8.12, 31.96], [-6.09, 7.67, 29.6], [-4.41, 9.59, 39.01], [-2.98, 10.03, 36.6], [-4.4, 9.56, 34.28], [-2.98, 10.04, 31.98], [-4.4, 9.58, 29.59], [1.84, 6.23, 39.01], [3.27, 6.67, 36.6], [1.86, 6.2, 34.28], [3.28, 6.68, 31.98], [1.84, 6.22, 29.7], [3.52, 8.15, 39.01], [-7.31, 8.59, 36.6], [3.54, 8.12, 34.28], [-7.31, 8.6, 31.97], [3.53, 8.13, 29.45], [-7.06, 10.07, 39.01], [-5.62, 10.52, 36.6], [-7.04, 10.04, 34.28], [-5.62, 10.52, 31.97], [-7.07, 10.07, 29.67], [-5.38, 12.0, 39.01], [-3.94, 12.44, 36.6], [-5.36, 11.97, 34.28], [-3.94, 12.45, 31.97], [-5.37, 11.99, 29.56], [0.87, 8.63, 39.01], [2.31, 9.07, 36.6], [0.89, 8.6, 34.28], [2.32, 9.07, 31.97], [0.88, 8.61, 29.53], [-1.53, 2.38, 39.01], [-0.09, 2.82, 36.6], [-1.51, 2.35, 34.28], [-0.09, 2.83, 31.98], [-1.52, 2.36, 29.69], [0.15, 4.3, 39.01], [1.59, 4.75, 36.6], [0.17, 4.27, 34.28], [1.59, 4.74, 31.97], [0.16, 4.29, 29.4], [-0.09, 11.04, 39.01], [-2.74, 3.3, 36.6], [-0.07, 11.01, 34.28], [-2.74, 3.31, 31.98], [-0.08, 11.01, 29.57], [-2.49, 4.78, 39.01], [-1.06, 5.23, 36.6], [-2.47, 4.75, 34.28], [-1.04, 5.23, 31.97], [-2.48, 4.76, 29.62], [-0.81, 6.71, 39.01], [0.63, 7.15, 36.6], [-0.79, 6.68, 34.28], [0.63, 7.16, 31.97], [-0.8, 6.69, 29.63]], "relaxed_positions_A": [[-2.04, 6.14, 7.07], [-4.08, 4.1, 7.57], [-4.08, 4.09, 9.54], [0.0, 8.17, 11.5], [-2.04, 6.13, 11.91], [-4.09, 4.09, 14.27], [-2.04, 6.13, 14.67], [-2.04, 6.13, 16.65], [-2.04, 6.13, 18.64], [-4.09, 4.09, 19.04], [-2.04, 6.13, 21.4], [-4.09, 4.09, 21.79], [-0.0, 12.26, 23.76], [0.0, 8.17, 25.73], [-2.05, 6.13, 26.16], [-2.04, 10.23, 7.07], [-4.08, 8.19, 7.57], [-4.08, 8.18, 9.54], [0.0, 12.26, 11.5], [-2.04, 10.22, 11.91], [-4.09, 8.17, 14.27], [-2.04, 10.22, 14.67], [-2.04, 10.22, 16.65], [-2.04, 10.22, 18.64], [-4.09, 8.17, 19.04], [-2.04, 10.22, 21.4], [-4.09, 8.17, 21.79], [-4.09, 8.17, 23.76], [-0.0, 12.25, 25.72], [-2.05, 10.21, 26.17], [-6.12, 6.14, 7.07], [-4.08, 12.27, 7.57], [-4.08, 12.27, 9.54], [-4.09, 8.17, 11.5], [-6.13, 6.13, 11.91], [-4.09, 12.26, 14.27], [-6.13, 6.13, 14.67], [-6.13, 6.13, 16.65], [-2.04, 14.31, 18.64], [-4.09, 12.26, 19.04], [-6.13, 6.13, 21.4], [-4.09, 12.26, 21.8], [-4.09, 12.26, 23.76], [-4.09, 8.16, 25.72], [-2.05, 14.29, 26.17], [-6.12, 10.23, 7.07], [-8.17, 8.19, 7.57], [-8.17, 8.18, 9.54], [-4.09, 12.26, 11.5], [-6.13, 10.22, 11.91], [0.0, 0.0, 14.27], [-6.13, 10.22, 14.67], [-6.13, 10.22, 16.65], [-6.13, 10.22, 18.64], [0.0, 0.0, 19.04], [-6.13, 10.22, 21.4], [-0.0, 0.0, 21.81], [4.08, 8.17, 23.78], [-4.1, 12.25, 25.72], [-6.13, 10.2, 26.17], [2.05, 6.14, 7.07], [0.01, 4.1, 7.57], [0.0, 4.09, 9.54], [4.09, 8.17, 11.5], [2.04, 6.13, 11.91], [0.0, 4.09, 14.27], [2.04, 6.13, 14.67], [2.04, 6.13, 16.65], [2.04, 6.13, 18.64], [0.0, 4.09, 19.04], [2.04, 6.13, 21.4], [0.0, 4.09, 21.82], [0.0, 4.09, 23.79], [4.08, 8.17, 25.74], [2.04, 6.13, 26.18], [-2.04, 2.05, 7.07], [0.01, 8.19, 7.57], [0.0, 8.18, 9.54], [0.0, 4.09, 11.5], [2.04, 10.22, 11.91], [0.0, 8.17, 14.27], [-2.04, 2.04, 14.67], [2.04, 10.22, 16.65], [2.04, 10.22, 18.64], [0.0, 8.17, 19.04], [2.04, 10.22, 21.4], [0.0, 8.18, 21.8], [0.0, 8.17, 23.77], [-0.0, 4.08, 25.75], [2.04, 10.22, 26.17], [-1.78, 9.11, 39.0], [-0.35, 9.55, 36.59], [-1.76, 9.08, 34.27], [-0.33, 9.55, 32.0], [-1.76, 9.1, 29.62], [-2.74, 11.51, 39.0], [-1.31, 11.95, 36.59], [-2.73, 11.48, 34.27], [-1.29, 11.95, 31.99], [-2.73, 11.52, 29.58], [-5.15, 5.26, 39.0], [-3.71, 5.7, 36.59], [-5.13, 5.23, 34.27], [-3.69, 5.7, 32.0], [-5.12, 5.26, 29.6], [-3.47, 7.18, 39.0], [-2.03, 7.63, 36.59], [-3.45, 7.15, 34.27], [-2.02, 7.62, 31.99], [-3.45, 7.19, 29.54], [-3.71, 13.92, 39.0], [-2.27, 14.36, 36.59], [-3.69, 13.89, 34.27], [-2.26, 14.36, 31.99], [-3.69, 13.92, 29.58], [-6.11, 7.66, 39.0], [-4.68, 8.11, 36.59], [-6.09, 7.63, 34.27], [-4.66, 8.11, 31.99], [-6.09, 7.67, 29.58], [-4.43, 9.59, 39.0], [-2.99, 10.03, 36.59], [-4.41, 9.56, 34.27], [-2.98, 10.03, 31.99], [-4.4, 9.59, 29.57], [1.82, 6.22, 39.0], [3.26, 6.66, 36.59], [1.84, 6.19, 34.27], [3.28, 6.67, 31.99], [1.84, 6.23, 29.66], [3.51, 8.15, 39.0], [-7.32, 8.59, 36.59], [3.53, 8.12, 34.27], [-7.31, 8.58, 31.99], [3.53, 8.15, 29.43], [-7.07, 10.07, 39.0], [-5.64, 10.51, 36.59], [-7.05, 10.04, 34.27], [-5.62, 10.51, 31.99], [-7.06, 10.08, 29.64], [-5.39, 11.99, 39.0], [-3.95, 12.43, 36.59], [-5.37, 11.96, 34.27], [-3.94, 12.43, 31.99], [-5.37, 12.0, 29.53], [0.86, 8.63, 39.0], [2.3, 9.07, 36.59], [0.88, 8.6, 34.27], [2.31, 9.06, 31.99], [0.88, 8.63, 29.5], [-1.54, 2.38, 39.0], [-0.11, 2.82, 36.59], [-1.52, 2.35, 34.27], [-0.09, 2.82, 31.99], [-1.52, 2.38, 29.65], [0.14, 4.3, 39.0], [1.58, 4.74, 36.59], [0.16, 4.27, 34.27], [1.59, 4.74, 31.99], [0.16, 4.3, 29.39], [-0.1, 11.03, 39.0], [-2.75, 3.3, 36.59], [-0.08, 11.0, 34.27], [-2.74, 3.3, 31.99], [-0.08, 11.03, 29.54], [-2.5, 4.78, 39.0], [-1.07, 5.22, 36.59], [-2.48, 4.75, 34.27], [-1.05, 5.22, 31.99], [-2.48, 4.78, 29.59], [-0.82, 6.7, 39.0], [0.61, 7.14, 36.59], [-0.8, 6.67, 34.27], [0.63, 7.15, 31.99], [-0.8, 6.7, 29.59]], "largest_force_eV_per_A": 0.011}, "notes_on_the_results": {"known_limit": "Against measurements of liquid metals on crystals with a gap, this method's works of separation did worse than predicting no change. They are those of ideal, clean faces, and can be many times the measured ones, above all on diamond, SiC and nitrides. Our DFT code often warns that a k-mesh, which is shifted off Γ, lacks the crystal's symmetry. For 107 bulk crystals with that warning, the HSE06 gaps were within 0.1 eV of VASP's. Its effect on the slabs is untested. "}, "run_times": ["structure search with the learned potential PET-MAD and D3 (175 atoms): 242 s on 16 vCPUs (AMD EPYC).", "r²SCAN+rVV10 potentials and edges of a bulk crystal in our DFT code (5 atoms): 5 s on 16 vCPUs (AMD EPYC).", "HSE06 band edges of a bulk crystal in our DFT code (5 atoms): 8 s on 16 vCPUs (AMD EPYC).", "r²SCAN+rVV10 relaxation of a slab in our DFT code, 3 runs (85 to 175 atoms): 78 to 1,134 s each on 16 vCPUs (Intel Xeon).", "r²SCAN+rVV10 single point of a slab in our DFT code (175 atoms): 323 s on 60 vCPUs (Intel Xeon).", "r²SCAN+rVV10 single point of a slab in our DFT code, 2 runs (85 to 90 atoms): 115 to 246 s each on 16 vCPUs (Intel Xeon)."]}